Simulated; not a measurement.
{"film": "amorphous In–W–Zn oxide (In:W:Zn = 3:1:2)", "defect": "an oxygen vacancy", "series": "Oxygen vacancies in amorphous In–W–Zn oxide (In:W:Zn = 3:1:2), from site to site", "method": "Plane-wave PAW DFT in our DFT code, at the one k-point (¼, ¼, ¼) and at the film's own fixed lattice. r²SCAN found the structures, with the middle of a smooth cutoff at 330 eV in the searches and then at 540 eV. HSE06, DD-PBE0 and HISS are single points at those structures, at 510 eV. DD-PBE0 has 1/ε∞ = 0.254 of exact exchange, by the film's calculated ε∞, and HISS is a double range-separated hybrid. An even number of electrons was relaxed without spin, and then tested for a lower magnetic state in r²SCAN, but in the hybrids' single points only at saddles with a narrow gap, and where W has about a fifth or more of r²SCAN's highest filled level. \"HSE06, relaxed\" is no single point, but has each structure converged again in HSE06. At each charge DFT relaxed starting structures about the site, and for a full shell that stayed there a learned potential proposed more. The lowest form at the site was taken, which needn't be the lowest in the cell. Where hops were searched, it then settled, step by step, into any lower minimum that it reaches with its electrons kept, either over less than 0.2 eV or, if that minimum is no hop away, by a way no higher than its lowest hop. Values are for the settled form unless they say otherwise. No search was made for single electrons on one or two W ions, which r²SCAN may not hold. A vacancy lies at that O site of the perfect film which is left over when all O are matched to those by the least movement, so it can move while trapped electrons stay on some of the same metals. An ionised one often settles at another site, and its main level then includes that move. Annealing, which wasn't done, would let an ionised one find lower sites and the glass close up further about it, and so raise its levels. Where no other start held two electrons, some moved metals or an O by 1 to 3 Å to make room for them, and how fast such a form arises is unknown. A hop moves an O or H by over 1.5 Å to another site, or changes what an H is bonded to. It keeps any trapped electrons at every minimum and saddle on its way, and in r²SCAN has a barrier back of at least 0.15 eV. Its barrier is r²SCAN's highest saddle over the start, with no zero-point energy or correction for images. Where it has several, those within 0.1 eV of that one were tested too, and some lower ones, as where its prefactor is large. Its rate adds the waiting time over any of them that lengthens the wait by a quarter or more in some method. An untested one may still be the slowest. A rate is along that one way, and counts no time in any minimum but the start. A hop's end may fall further. A single hop may be undone, so these aren't the activation energies of diffusion. Climbing-image nudged elastic bands (NEBs) ran towards the likeliest neighbouring minima. A saddle was sought at each hump, and any that converged was relaxed down both sides, until saddles, or NEBs with no hump, joined the two ends, or a few rounds had run. The lowest hops found are given, with each sort of end in turn. Rates are from harmonic transition-state theory with quantum modes and no thermal expansion, times Skodje and Truhlar's tunnelling factor for a parabolic barrier. A prefactor is one saddle's rate divided by exp(−barrier/kT), so it includes the zero-point energy, which the barrier leaves out. Every method's rate has r²SCAN's prefactor, in which any other mode within 15 cm⁻¹ of zero counts as 15. The modes are the whole cell's, at the lower cutoff. Structures and charges are r²SCAN's. A metal counts as bonded to O and to H within 2.65 and 2.45 Å for In, 2.55 and 2.25 Å for W and 2.5 and 2.25 Å for Zn. A bond to O is broken or made if it passes that by 0.15 Å on both sides. Coordinates are in Å from the O, the vacant site, the H or the middle of two H.", "film's_making": "The film is modelled by 6 cubic and periodic cells of 155 atoms, with no surface and no hydrogen of their own. They're fully oxidised (In at +3, W at +6, Zn at +2), so no cation dopes them, and they have no carriers. A learned potential cooled each from a melt, at 30 K/ps from 1,900 to 700 K, at no pressure. Its cations began mixed at random, and cells so small can't show whether they would separate. r²SCAN relaxed the cells to zero pressure, though a cube keeps a shear stress, mostly of 1 to 2 GPa, and aged them: it put a vacancy (neutral, and +2) or a proton at each O, or a hydride beside each metal atom, relaxed, undid that and relaxed again, and kept forms that were over 0.04 eV lower with no O–O or metal–metal bond. A wider search can still find lower ones. A sputtered or ALD film isn't made so, and its structure may differ.", "known_errors": "A random sample of defects was repeated, across some tens of amorphous oxides of In or Sn with various other cations. At the same structures, 55 r²SCAN barriers differed in VASP by 0.04 eV (root mean square; 5% of their mean). Against the RPA at the same structures, 227 barriers differed by 14% of their mean in r²SCAN, 8% in HSE06, 7% in DD-PBE0 and 18% in HISS (root mean squares). On average r²SCAN's were 7% lower, and HISS's 7% higher. The following tests are of the same methods in amorphous In–Ga–Zn oxides, and not in this film. At 34 sites r²SCAN's search was repeated with twice the effort and another seed. Of their 50 lowest barriers, 37 stayed within 0.05 eV. The rest moved by a median of 24%, and three several-fold, mostly as the defect began in another form. At the full cutoff and with opposite finite differences, 12 hops' r²SCAN prefactors moved by 0.08 of a decade (root mean square; 20%), but the harmonic approximation itself wasn't tested. Converged again in cells eight times as large, in r²SCAN at the lower cutoff, 61 barriers moved by 0.10 eV (root mean square; 12% of their mean), and most where the defect rearranges the film widely. Nine more had saddles whose filled level lay over r²SCAN's conduction edge or within 0.3 eV of it, and at least four of those ionised. Even with their electrons kept at the defect, the nine fell by 25% on average (17% in HSE06 at those structures), and two by over 75%. ", "lab_check": "Nothing that this method gives for defects in this film has been checked against measurements. Against six measured amorphous oxides with Sn or Mg, HSE06's gaps were on average 31% too narrow, and HISS's and DD-PBE0's 12 and 15% off (root mean squares). What follows is of the same method in oxides of In, Ga and Zn alone. We found no measured barrier or rate that is known to be this defect's, so these values are unchecked. Models of films' anneals and transistors' drift that were built on like calculations have missed their tests against measurements.", "cell": {"atoms": "In30 W10 Zn20 O95", "side_Å": 12.83, "film's_density_g/cm³": 6.67}, "site": "cell 1, site 108 (In2Zn2), an O that was chosen at random, apart from its cell's others", "charges": [{"charge": "+2", "start": {"vacant_O_site_in_the_perfect_film": {"its_metals_(and_how_many_O_each_has)": "Zn at 1.94 Å (4 O), Zn at 1.99 Å (4 O), In at 2.16 Å (6 O), In at 2.48 Å (6 O)", "Bader_charge_e": -1.28, "electron's_potential_energy_over_the_mean_at_O_eV": 0.76}}, "search": "12 relaxations at neighbouring places, 23 NEBs and 22 saddles", "hops": [{"hop": "the vacancy moves", "saddles_on_the_way": 1, "at_the_highest": "a rearrangement on the way", "film's_change": {"furthest_move": "O by 2.26 Å", "move_over_0.5_Å": "8 O, 2 Zn and 5 In", "bonds_broken": "4 In–O and 3 Zn–O", "bonds_made": "3 In–O and 4 Zn–O"}, "saddle": {"its_unstable_mode_moves_most": "O", "moving_O's_metals": "Zn at 1.99 Å (4 O), In at 2.08 Å (5 O), In at 2.22 Å (6 O)", "atoms_within_3.5_Å_of_the_moving_O_xyz": "O 0.00 0.00 0.00; Zn 1.17 -1.60 0.17; In 0.28 1.97 0.60; In -1.75 -1.11 -0.81; Zn 2.30 0.56 -1.53; O -0.30 -2.70 -0.83; O -1.48 2.48 -0.42; O 0.59 -2.07 1.99; O 2.00 2.15 -0.59; O -2.10 -1.91 1.23; In -1.00 -0.88 2.84; O 2.90 -1.07 -0.72; O -3.30 0.27 -0.17; Zn -2.71 1.79 1.02; O -0.34 1.02 -3.26", "imaginary_wavenumber_cm⁻¹": 71}, "end": {"metals_about_the_emptied_site": "In3Zn"}, "end_over_the_start_eV": {"r²SCAN": 0.67, "HSE06": 0.83, "DD-PBE0": 0.85, "HISS": 1.14, "HSE06, relaxed": 0.83}, "barrier_eV": {"r²SCAN": 0.88, "HSE06": 0.95, "DD-PBE0": 0.96, "HISS": 1.14, "HSE06, relaxed": 0.93}, "barrier's_range_across_methods": {"eV": 0.26, "percent_of_their_mean": 26}, "zero-point_change_eV": -0.05, "rates": {"100 °C": {"prefactor_THz": 47.0, "log10_of_the_rate_per_second": {"r²SCAN": 1.8, "HSE06": 0.9, "DD-PBE0": 0.8, "HISS": -1.7, "HSE06, relaxed": 1.1}, "range_in_decades": 3.5}, "250 °C": {"prefactor_THz": 40.0, "log10_of_the_rate_per_second": {"r²SCAN": 5.1, "HSE06": 4.5, "DD-PBE0": 4.4, "HISS": 2.7, "HSE06, relaxed": 4.6}, "range_in_decades": 2.5}, "400 °C": {"prefactor_THz": 37.0, "log10_of_the_rate_per_second": {"r²SCAN": 7.0, "HSE06": 6.5, "DD-PBE0": 6.4, "HISS": 5.1, "HSE06, relaxed": 6.6}, "range_in_decades": 1.9}}, "notes": ["In HISS there is little or no barrier back, so the end wouldn't last."]}, {"hop": "the vacancy moves", "saddles_on_the_way": 4, "at_the_highest": "a rearrangement on the way", "film's_change": {"furthest_move": "O by 2.88 Å", "move_over_0.5_Å": "8 O, 3 Zn and 5 In", "bonds_broken": "2 In–O, 1 W–O and 3 Zn–O", "bonds_made": "4 In–O and 3 Zn–O"}, "saddle": {"its_unstable_mode_moves_most": "In", "moving_O's_metals": "Zn at 1.87 Å (3 O), Zn at 1.90 Å (4 O), In at 2.28 Å (5 O), In at 2.64 Å (6 O)", "atoms_within_3.5_Å_of_the_moving_O_xyz": "O 0.00 0.00 0.00; Zn 0.48 0.17 1.80; Zn 0.69 1.58 -0.79; In 0.31 -1.95 -1.14; In -2.59 -0.51 -0.06; O 0.20 -0.61 -2.66; O -1.47 -2.35 -0.12; O 2.68 -0.44 -1.33; O -0.97 2.05 -2.21; O -0.31 1.62 2.78; O -2.41 -0.15 -2.17; O -0.12 -1.19 3.04; O 1.13 3.08 0.36; O -2.66 -0.84 2.05", "imaginary_wavenumber_cm⁻¹": 50}, "end": {"metals_about_the_emptied_site": "InWZn"}, "end_over_the_start_eV": {"r²SCAN": 0.56, "HSE06": 0.78, "DD-PBE0": 0.78, "HISS": 1.01}, "barrier_eV": {"r²SCAN": 1.17, "HSE06": 1.36, "DD-PBE0": 1.37, "HISS": 1.68, "HSE06, relaxed": 1.32}, "barrier's_range_across_methods": {"eV": 0.51, "percent_of_their_mean": 37}, "zero-point_change_eV": -0.03, "rates": {"100 °C": {"prefactor_THz": 430.0, "log10_of_the_rate_per_second": {"r²SCAN": -1.1, "HSE06": -3.8, "DD-PBE0": -3.9, "HISS": -8.1, "HSE06, relaxed": -3.2}, "range_in_decades": 6.9}, "250 °C": {"prefactor_THz": 440.0, "log10_of_the_rate_per_second": {"r²SCAN": 3.4, "HSE06": 1.5, "DD-PBE0": 1.4, "HISS": -1.6, "HSE06, relaxed": 1.9}, "range_in_decades": 4.9}, "400 °C": {"prefactor_THz": 440.0, "log10_of_the_rate_per_second": {"r²SCAN": 5.9, "HSE06": 4.5, "DD-PBE0": 4.4, "HISS": 2.1, "HSE06, relaxed": 4.8}, "range_in_decades": 3.8}}, "notes": ["At the end, relaxing in HSE06 led to another structure, with a move of 1.6 Å, so that has no value."]}, {"hop": "the vacancy moves", "saddles_on_the_way": 1, "film's_change": {"furthest_move": "O by 3.06 Å", "move_over_0.5_Å": "5 O, 2 Zn and 3 In", "bonds_broken": "5 In–O and 2 Zn–O", "bonds_made": "5 In–O and 3 Zn–O"}, "saddle": {"its_unstable_mode_moves_most": "O", "moving_O's_metals": "Zn at 2.00 Å (4 O), In at 2.11 Å (5 O), In at 2.28 Å (5 O)", "atoms_within_3.5_Å_of_the_moving_O_xyz": "O 0.00 0.00 0.00; Zn 1.26 0.45 1.49; In -2.11 0.06 -0.03; In 0.65 -1.70 -1.38; Zn 1.44 1.84 -0.91; O 0.86 -0.03 -2.55; O 2.75 0.60 0.13; O -1.81 0.25 -2.21; O -0.70 -2.90 -0.25; In -0.69 -2.21 1.93; O -2.16 -0.63 2.02; O 0.57 -0.79 2.87; O 0.42 1.90 2.58; O 2.02 -2.76 -0.25; O -0.41 2.47 -2.35", "imaginary_wavenumber_cm⁻¹": 90}, "end": {"metals_about_the_emptied_site": "In3Zn"}, "end_over_the_start_eV": {"r²SCAN": 1.09, "HSE06": 1.18, "DD-PBE0": 1.2, "HISS": 1.39}, "barrier_eV": {"r²SCAN": 1.29, "HSE06": 1.4, "DD-PBE0": 1.41, "HISS": 1.64, "HSE06, relaxed": 1.39}, "barrier's_range_across_methods": {"eV": 0.35, "percent_of_their_mean": 25}, "zero-point_change_eV": -0.06, "rates": {"100 °C": {"prefactor_THz": 130.0, "log10_of_the_rate_per_second": {"r²SCAN": -3.3, "HSE06": -4.8, "DD-PBE0": -5.0, "HISS": -8.0, "HSE06, relaxed": -4.7}, "range_in_decades": 4.8}, "250 °C": {"prefactor_THz": 110.0, "log10_of_the_rate_per_second": {"r²SCAN": 1.7, "HSE06": 0.6, "DD-PBE0": 0.4, "HISS": -1.7, "HSE06, relaxed": 0.6}, "range_in_decades": 3.4}, "400 °C": {"prefactor_THz": 100.0, "log10_of_the_rate_per_second": {"r²SCAN": 4.4, "HSE06": 3.5, "DD-PBE0": 3.4, "HISS": 1.7, "HSE06, relaxed": 3.6}, "range_in_decades": 2.6}}, "notes": ["At the end, relaxing in HSE06 led to another structure, with a move of 0.6 Å, so that has no value."]}]}, {"charge": "0", "start": {"vacant_O_site_in_the_perfect_film": {"its_metals_(and_how_many_O_each_has)": "Zn at 1.94 Å (4 O), Zn at 1.99 Å (4 O), In at 2.16 Å (6 O), In at 2.48 Å (6 O)", "Bader_charge_e": -1.28, "electron's_potential_energy_over_the_mean_at_O_eV": 0.76}, "trapped_electrons": {"of_the_highest_filled_level": "In with 3 O has 28% (and gains 0.86 e), In with 5 O has 11% (and gains 0.31 e)", "closest_of_those_metals": "In–In at 2.98 Å, against 4.13 in the perfect film"}}, "search": "13 relaxations at neighbouring places, 15 NEBs and 20 saddles", "ionising": "It can give electrons to the conduction band. In r²SCAN the lowest such way found has its top 1.01 eV over the start. That is only an upper bound, and has no rate, since the band lies well over its true edge at this k-point. That way is lower than any hop that was found at this charge, so in r²SCAN it would probably ionise first.", "hops": [{"hop": "the vacancy moves", "saddles_on_the_way": 1, "film's_change": {"furthest_move": "O by 3.14 Å", "move_over_0.5_Å": "3 O, 1 In and 2 Zn", "bonds_broken": "2 In–O and 3 Zn–O", "bonds_made": "5 In–O and 2 Zn–O"}, "saddle": {"its_unstable_mode_moves_most": "O", "moving_O's_metals": "Zn at 1.97 Å (3 O), In at 2.23 Å (5 O), In at 2.27 Å (4 O), In at 2.42 Å (5 O)", "atoms_within_3.5_Å_of_the_moving_O_xyz": "O 0.00 0.00 0.00; Zn 1.94 0.24 0.18; In -0.78 -2.09 0.09; In -0.23 2.12 -0.77; In -1.24 0.69 1.96; O -0.16 2.34 1.26; O -2.68 -1.00 0.29; Zn 1.63 -1.19 2.32; O -1.22 -2.00 -2.03; O 2.65 0.21 -1.70; In -2.73 -0.60 -1.86", "imaginary_wavenumber_cm⁻¹": 182}, "end": {"trapped_electrons": {"of_the_highest_filled_level": "Zn with 3 O has 15% (and gains 0.41 e), Zn with 3 O has 13% (and gains 0.31 e), In with 4 O has 13% (and gains 0.53 e)", "closest_of_those_metals": "Zn–Zn at 2.70 Å, against 3.10 in the perfect film"}, "metals_about_the_emptied_site": "In2Zn2"}, "end_over_the_start_eV": {"r²SCAN": 0.26, "HSE06": 0.35, "DD-PBE0": 0.35, "HISS": 0.56, "HSE06, relaxed": 0.35}, "barrier_eV": {"r²SCAN": 2.52, "HSE06": 2.76, "DD-PBE0": 2.81, "HISS": 3.2, "HSE06, relaxed": 2.75}, "barrier's_range_across_methods": {"eV": 0.68, "percent_of_their_mean": 24}, "zero-point_change_eV": -0.05, "rates": {"100 °C": {"prefactor_THz": 54.0, "log10_of_the_rate_per_second": {"r²SCAN": -20.3, "HSE06": -23.5, "DD-PBE0": -24.3, "HISS": -29.5, "HSE06, relaxed": -23.5}, "range_in_decades": 9.2}, "250 °C": {"prefactor_THz": 45.0, "log10_of_the_rate_per_second": {"r²SCAN": -10.6, "HSE06": -12.9, "DD-PBE0": -13.5, "HISS": -17.2, "HSE06, relaxed": -12.9}, "range_in_decades": 6.6}, "400 °C": {"prefactor_THz": 42.0, "log10_of_the_rate_per_second": {"r²SCAN": -5.3, "HSE06": -7.0, "DD-PBE0": -7.4, "HISS": -10.4, "HSE06, relaxed": -7.0}, "range_in_decades": 5.1}}}], "notes": ["The search went on past any minimum in which its electrons stayed on the same two metals, or in the same lone pair of a Sn, Sb or Ge, and counted that as its own site."]}], "note_on_the_runs": "A run of rough relaxations has up to four, with the time of all and the steps of the longest.", "run_times": ["rough r²SCAN relaxations of a search, in our DFT code, 7 runs (154 atoms): 68 to 829 s each on 4 vCPUs (AMD EPYC, Intel Xeon).", "rough r²SCAN bands, with their saddles and descents, in our DFT code, 38 runs (154 atoms): 160 to 7,931 s each on 4 vCPUs (AMD EPYC, Intel Xeon).", "r²SCAN saddle search and single point, in our DFT code, 5 runs (154 atoms): 765 to 1,204 s each on 8 vCPUs (Intel Xeon).", "single points in HSE06, DD-PBE0, HISS, with the search for lower states, in our DFT code, 7 runs (154 atoms): 668 to 990 s each on 16 vCPUs (AMD EPYC, Intel Xeon).", "HSE06 saddle search and single point, in our DFT code, 4 runs (154 atoms): 1,038 to 2,366 s each on 16 vCPUs (AMD EPYC).", "r²SCAN relaxation and single point, in our DFT code, 4 runs (154 atoms): 706 to 1,506 s each on 8 vCPUs (Intel Xeon).", "HSE06 relaxation and single point, in our DFT code, 4 runs (154 atoms): 490 to 638 s each on 16 vCPUs (AMD EPYC).", "the whole cell's rough r²SCAN force constants, by finite differences, in our DFT code, 4 runs (154 atoms): 2,967 to 4,046 s each on 16 vCPUs (AMD EPYC).", "the whole cell's rough r²SCAN force constants, by finite differences, in our DFT code, 2 runs (154 atoms): 157 to 215 s each on one H100.", "single points in HSE06, DD-PBE0, HISS, with the search for lower states, in our DFT code (154 atoms): 3,799 s on 32 vCPUs (Intel Xeon)."]}